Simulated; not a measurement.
{"formula": "Ca3La2Ir3O14", "space_group": "C2/m", "property": "magnetic ground state among collinear orders", "method": {"name": "r²SCAN", "program": "dft", "known_error": "On oxides and halides that come out as metals without a U in our tests, it told rightly whether a magnet has a net moment or is an antiferromagnet in 25 of 44, and gave moments to 32 of 38 that have no magnetic order. Its competing phases and elements may have used one too. Put on one zero, their energies agreed within 0.13 meV per atom in nine of ten, but about one magnetic run in fifty ended in another state."}, "notes": ["The moments are spins alone, and a site's is that within a sphere whose radius is about 0.4 of its atom's shortest bond. That holds only a third to three quarters of a 4d or 5d ion's spin.", "A label such as Ir1 counts that element's sites, in the structure's order.", "The values with spin–orbit coupling rest on a further run, with no atom moved and the spins started along c. All the others leave it out.", "Without a U, r²SCAN can turn an insulating oxide or halide with moments into a metal.", "The magnetic orders were compared without spin–orbit coupling, which is strong on Ir, and can change which is lowest.", "r²SCAN can give a metal moments that are too large, or that the real one lacks, and can choose the wrong order."], "caution": "Some of these results are doubtful; see the notes after them.", "values": {"magnetic_order": "antiferromagnetic", "kind_of_order_is_decided_in_this_method": true, "net_moment_μB_per_formula_unit": 0.0, "site_moments_μB": {"Ir1": [0.75, -0.75], "Ir2": [0.94, -0.94], "O2": [0.2, -0.2], "O3": [0.18, -0.18], "O5": [0.24, -0.24]}, "with_spin_orbit": {"sizes_of_spin_moments_μB": {"Ir": {"from": 0.7, "to": 0.81}, "O": {"from": 0.0, "to": 0.22}}}, "without_it_on_the_same_k_points": {"sizes_of_spin_moments_μB": {"Ir": {"from": 0.75, "to": 0.94}, "O": {"from": 0.0, "to": 0.24}}}, "list_of_orders": [{"order": "the ground state's order (spins opposed in all of the Ir1–Ir2 pairs at 3.72 Å, none of the Ir2–Ir2 pairs at 3.75 Å, none of the Ir1–Ir2 pairs at 6.42 Å and half of the Ir2–Ir2 pairs at 6.43 Å)", "energy_meV_per_magnetic_atom": -42}, {"order": "spins opposed in all of the Ir1–Ir2 pairs at 3.72 Å, none of the Ir2–Ir2 pairs at 3.75 Å, all of the Ir1–Ir2 pairs at 6.42 Å and none of the Ir2–Ir2 pairs at 6.43 Å", "energy_meV_per_magnetic_atom": -29}, {"order": "spins opposed in half of the Ir1–Ir2 pairs at 3.72 Å, none of the Ir2–Ir2 pairs at 3.75 Å, half of the Ir1–Ir2 pairs at 6.42 Å and all of the Ir2–Ir2 pairs at 6.43 Å", "energy_meV_per_magnetic_atom": -25}, {"order": "spins opposed in half of the Ir1–Ir2 pairs at 3.72 Å, all of the Ir2–Ir2 pairs at 3.75 Å, half of the Ir1–Ir2 pairs at 6.42 Å and half of the Ir2–Ir2 pairs at 6.43 Å", "energy_meV_per_magnetic_atom": -22}, {"order": "parallel spins", "energy_meV_per_magnetic_atom": 0}]}, "structure": {"cell": {"a": 12.807, "b": 7.485, "c": 7.398, "beta": 124.96}, "sites": [["Ca", "2a", 0, 0, 0], ["Ca", "2b", 0, 0.5, 0], ["Ca", "2c", 0, 0, 0.5], ["La", "4e", 0.25, 0.25, 0], ["Ir", "2d", 0, 0.5, 0.5], ["Ir", "4f", 0.25, 0.25, 0.5], ["O", "4i", 0.1204, 0, 0.8661], ["O", "4i", 0.1939, 0, 0.4701], ["O", "4i", 0.4082, 0, 0.1854], ["O", "8j", 0.1126, 0.2959, 0.542], ["O", "8j", 0.1365, 0.2671, 0.1882]], "relaxed_in": "r²SCAN", "starting_structure": "a guess, made by putting other elements into another crystal's structure, and relaxing or resizing it with learned potentials"}, "ground_state": {"method": "r²SCAN", "program": "dft", "energy_above_hull_meV_per_atom": 0}, "notes_on_the_results": {"notes": ["By their coarse meshes of k-points, the list's energies can be several meV off.", "Spins are opposed in all of the Ir1–Ir2 pairs at 3.71 Å and in none of the Ir2–Ir2 pairs at 3.74 Å. The pairs that O bridges at over 140° are Ir–O–Ir at 3.74 Å (143°), all parallel.", "This is the lowest state found from 11 collinear starts. The list's distances and energies, per Ir, are from rougher runs with fewer k-points, on the structure relaxed from parallel spins. With the two compared states relaxed and with the full k-points, this state lies 46 meV per Ir below parallel spins. The list leaves out further states, from −23 up.", "Spin–orbit coupling takes the ground state's density of states at the Fermi level from 0.07 to 0.17 per eV per atom."]}}